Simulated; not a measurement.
{"series": "Competing phases: perovskite BaTiO₃ with 4 M for Ba and 4 Sc for Ti in 8 formula units, with its cations in a quasi-random order, stress-free", "what_changes": "M", "about": "These values are gathered from the members' own records, and the series may have further members that aren't given here. A pair of members is compared in the methods that have both. The methods disagree on it if two put it in opposite orders, each by more than any stated margin, and it's otherwise too close to tell if one is within that margin. Signs are counted likewise. A percentage is null where the mean size is within the margin. Agreement between methods doesn't show that they're right.", "quantities": [{"quantity": "its energy over the compounds into which it could split, in meV per formula unit", "methods_and_checks": ["DFT in VASP at 0 K, in small ordered cells, from structures that the learned potential PET-MAD proposed. Each functional has its own relaxations, but for HSE06, which is on the r²SCAN+rVV10 structures. For such cells it has no check against measurements. A doped cell is one arrangement in one shape of cell, either of which can decide the sign of a change."], "members": [{"member": "Bi", "note": "As the cell repeats, its added Bi and Sc atoms form an endless network of sites under 4 Å apart. The perovskite BiScO₃ cell ends in another form in the LDA than in r²SCAN+rVV10 and PBEsol, so their values are for different structures, in which some distances differ by about 0.6 Å or more, even at one volume.", "r²SCAN+rVV10": 82.9, "PBEsol": 103.2, "LDA": 125.6, "HSE06": 53.2}, {"member": "La", "note": "As the cell repeats, its added La and Sc atoms form an endless network of sites under 4 Å apart.", "r²SCAN+rVV10": 55.7, "PBEsol": 72.2, "LDA": 66.6, "HSE06": 61.9}], "agreement": {"margin": 1.5, "all methods": {"on_each_member's_sign": {"agree": 2, "disagree": 0}, "on_each_pair's_order": {"agree": 0, "disagree": 1}}, "PBEsol against r²SCAN+rVV10": {"on_each_member's_sign": {"agree": 2, "disagree": 0}, "on_each_pair's_order": {"agree": 1, "disagree": 0}, "mean_difference": 18.4, "mean_absolute_difference_as_percent_of_the_mean_size": 26.6, "mean_absolute_difference_in_changes_between_members_as_percent_of_their_mean_size": 14.0}, "LDA against r²SCAN+rVV10": {"on_each_member's_sign": {"agree": 2, "disagree": 0}, "on_each_pair's_order": {"agree": 1, "disagree": 0}, "mean_difference": 26.8, "mean_absolute_difference_as_percent_of_the_mean_size": 38.7, "mean_absolute_difference_in_changes_between_members_as_percent_of_their_mean_size": 116.9}, "HSE06 against r²SCAN+rVV10": {"on_each_member's_sign": {"agree": 2, "disagree": 0}, "on_each_pair's_order": {"agree": 0, "disagree": 1}, "mean_difference": -11.8, "mean_absolute_difference_as_percent_of_the_mean_size": 25.9, "mean_absolute_difference_in_changes_between_members_as_percent_of_their_mean_size": 132.0}}}]}